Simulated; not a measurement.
{"series": "Pairs of S on a site of C with a defect on a site of C in diamond, at the charge +1", "what_changes": "the partner", "about": "These values are gathered from the members' own records, and the series may have further members that aren't given here. A pair of members is compared in the methods that have both. The methods disagree on it if two put it in opposite orders, each by more than any stated margin, and it's otherwise too close to tell if one is within that margin. Signs are counted likewise. A percentage is null where the mean size is within the margin. Agreement between methods doesn't show that they're right.", "quantities": [{"quantity": "the relaxation volume with the Fermi level tied to the conduction band's edge, in Å³", "methods_and_checks": ["Plane-wave PAW DFT, from supercells' stresses, with each method on its own lattice. Against measurements, and as a share of their mean size, HSE06 missed the volumes of 12 dopants in Si, Ge, GaAs and diamond by 20% on average, the pressure shifts of 16 levels in Si, Ge, GaAs and InP by 19%, and the traceless dipoles of 6 defects in Si and diamond by 26%, with every clear sign right. Most of those levels' shifts are largely the band's own. No other host was checked, and so no oxide or nitride."], "members": [{"member": "Al on a site of C", "HSE06": 17.3, "DD-r²SCAN": 17.5, "r²SCAN": 17.8}, {"member": "B on a site of C", "HSE06": 9.6, "DD-r²SCAN": 9.7, "r²SCAN": 9.8}, {"member": "Mg on a site of C", "HSE06": 16.1, "DD-r²SCAN": 16.2, "r²SCAN": 16.6}, {"member": "N on a site of C", "HSE06": 10.0, "DD-r²SCAN": 10.2, "r²SCAN": 10.4}, {"member": "O on a site of C", "HSE06": 12.1, "DD-r²SCAN": 12.3, "r²SCAN": 12.5}, {"member": "S on a site of C", "HSE06": 16.0, "DD-r²SCAN": 16.2, "r²SCAN": 16.6}], "agreement": {"margin": 0.7, "all methods": {"on_each_member's_sign": {"agree": 6, "disagree": 0}, "on_each_pair's_order": {"agree": 13, "disagree": 0, "too_close_to_tell": 2}}, "DD-r²SCAN against HSE06": {"on_each_member's_sign": {"agree": 6, "disagree": 0}, "on_each_pair's_order": {"agree": 13, "disagree": 0, "too_close_to_tell": 2}, "mean_difference": 0.167, "mean_absolute_difference_as_percent_of_the_mean_size": 1.2, "mean_absolute_difference_in_changes_between_members_as_percent_of_their_mean_size": 1.3}, "r²SCAN against HSE06": {"on_each_member's_sign": {"agree": 6, "disagree": 0}, "on_each_pair's_order": {"agree": 13, "disagree": 0, "too_close_to_tell": 2}, "mean_difference": 0.433, "mean_absolute_difference_as_percent_of_the_mean_size": 3.2, "mean_absolute_difference_in_changes_between_members_as_percent_of_their_mean_size": 4.0}}}]}